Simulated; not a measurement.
{"material": "P4/mbm Hf₃Si₂(111) on P6₃mc GaN(10-10)", "family": "metals on semiconductors and insulators", "design": {"substrate": "GaN", "film": "Hf3Si2", "fit": 1}, "method": "One abrupt interface between two stoichiometric slabs in vacuum, at 0 K, with the film strained to the substrate. Each crystal was relaxed beforehand in r²SCAN+rVV10 in VASP. The learned potential PET-MAD ranked its faces and endings, and with D3 chose the arrangement, and but for a ferromagnet set the film's thinning and inner displacements and each slab's far face, which DFT holds as they are. r²SCAN+rVV10 in our DFT code (PAW, 480 eV, dipole correction) relaxed up to 6 Å on each side of the interface, and the same atoms of each slab alone, for up to three pairs of endings. The values are those of the pair with the highest work of separation less what its two cuts cost in the potential. Band edges are those of the unstrained bulk crystals in HSE06, plus any spin–orbit shift from r²SCAN in VASP, lined up by the atoms' potentials in each slab's middle, and followed to the interface along any field there.", "check_against_measurements": {"summary": "The barriers were compared with published measurements on 249 pairs, whatever face was measured and with a pair's two barriers related by its measured gap, and were 0.45 eV off for electrons and 0.53 for holes (root mean square), with the largest misses on wide gaps. Their differences between two substrates under one metal beat predicting none, though for electrons only narrowly without the gaps of over 5 eV, but those between two metals on one substrate didn't: they were 0.44 eV off against 0.38, though 70% of those measured at 0.2 eV or more had the right sign. The works were compared with those of 62 pairs, mostly from liquid drops on ceramics or glass and then raised by 28% (the median by which the solid metals' calculated surface energies exceed their liquids' measured surface tensions), and were 0.76 J/m² too high on average, most of all on nitrides, SiC and diamond, and their differences were worse than predicting none (1.04 against 0.54 J/m²). The dipole is unchecked. Where two metals' barriers were calculated to differ by 0.65 eV or more, the measured difference was typically a third of that, so a ranking of metals is the calculation's, and may not hold in real contacts. The 25 electron barriers that were calculated at 0.6 eV or less, with 1.5 eV or more for holes, were 0.5 eV too low on average. About a fifth of the library was added after this comparison: most of its magnets, ordered alloys and semimetals, every crystal of over 24 atoms, and those with Pr, Nd or a noble gas. Eleven electron barriers with those metals, seven of them Cr's, were then 0.77 eV off, or 0.43 without Cr on BN, which was 2.2 eV too low. Three more were stopped unfinished.", "properties": {"electron barrier": {"bar": "missed, with an error in a change of substrate of 0.63 eV, against a bar of 0.40 and 1.31 for predicting no change", "least_change_taken_as_resolved": "0.65 eV"}, "hole barrier": {"bar": "missed, with an error in a change of substrate of 0.80 eV, against a bar of 0.40 and 1.71 for predicting no change", "least_change_taken_as_resolved": "0.8 eV"}}, "failed": {"a barrier's change between two metals on one substrate": "an error of 0.44 eV, against a bar of 0.40 and 0.38 for predicting no change", "work of separation": "an error in a change of 1.04 J/m², against a bar of 0.45 and 0.54 for predicting no change"}}, "known_limit": "Against measurements of liquid metals on crystals with a gap, this method's works of separation did worse than predicting no change. They are those of ideal, clean faces, and can be many times the measured ones, above all on diamond, SiC and nitrides. Where a line on other endings gives only their values, their warnings weren't printed. Such an ending may have a field, charge in its bands, next to no gap or rearranged atoms, as about half of those in a test of junctions did.", "warnings": ["Nothing tests whether the two crystals would react, or whether this interface could be grown. Other faces, endings or oxygen contents can give very different values."], "substrate": {"formula": "GaN", "space_group": "P6_3mc", "lattice_lengths_A": [3.182, 3.182, 5.183], "face": "(10-10)", "cells_in_the_ending": 1, "outer_planes_before_relaxing": "GaN, GaN at 0.9 Å, GaN at 2.8 Å", "hse06_gap_eV": 3.2, "spin_orbit_coupling_included": true, "bare_ionisation_energy_eV": 6.54, "bare_electron_affinity_eV": 3.34}, "film": {"formula": "Hf3Si2", "space_group": "P4/mbm", "lattice_lengths_A": [6.986, 6.986, 3.644], "face": "(111)", "cells_in_the_ending": 1, "outer_planes_before_relaxing": "HfSi, Hf₄ at 1.0 Å, HfSi at 1.9 Å, Si₂ at 2.5 Å", "bare_work_function_eV": 3.88}, "fit": "1 cell of Hf₃Si₂(111) on 4 of GaN(10-10), with [10-1] along [2-42-3], in 66.0 Å² and 152 atoms; the film is strained by +4.9% and +3.7% in the plane and −2.1% along its normal", "values": {"electron_barrier_eV": 0.79, "hole_barrier_eV": 2.41, "work_of_separation_J_per_m2": 3.0, "shortest_distance_across_A": 2.12, "interface_dipole_eV": -0.25}, "standard_errors": {}, "definitions": {"electron_barrier_eV": "The substrate's conduction edge less the Fermi level.", "hole_barrier_eV": "The Fermi level less the substrate's valence edge.", "work_of_separation_J_per_m2": "The energy to part the interface into two relaxed slabs, with the film still strained.", "shortest_distance_across_A": "The shortest distance between an atom of the substrate and one of the film.", "interface_dipole_eV": "How far joining raises the film's levels against the substrate's, from where a common vacuum level puts them."}, "search": ["the learned potential PET-MAD, with D3's dispersion, relaxed 32 placings of 3 pairs of endings, and has a work of separation of 3.26 J/m² for this one", "GaN ends, before relaxing and in one cell of its face, in GaN, GaN at 0.9 Å, GaN at 2.8 Å", "Hf₃Si₂ ends, before relaxing and in one cell of its face, in HfSi, Hf₄ at 1.0 Å, HfSi at 1.9 Å, Si₂ at 2.5 Å"], "other_endings": ["in the same DFT with Hf₃Si₂ ending in Si, HfSi at 0.6 Å, Hf₄ at 1.5 Å, HfSi at 2.3 Å, which ranks 0.47 J/m² behind: electron barrier 0.67 eV, hole barrier 2.53 eV, dipole +0.14 eV and work of separation 2.55 J/m²", "in the same DFT with Hf₃Si₂ ending in Si₂, HfSi at 0.6 Å, Hf₄ at 1.5 Å, HfSi at 2.3 Å, which ranks 0.67 J/m² behind: electron barrier 1.12 eV, hole barrier 2.08 eV, dipole +0.05 eV and work of separation 2.33 J/m²"], "bonding": "shortest distance across 2.12 Å (Hf–N, the film's atom first); contacts within 1.17 times their covalent radii and 0.7 Å of both atoms' shortest: Hf–N 7.6 per nm² at 2.12–2.23 Å, Si–Ga 1.5 per nm² at 2.43 Å, Hf–Ga 7.6 per nm² at 2.65–2.87 Å", "structure": {"cell_A": [[6.365, 5.183, 0.0], [-6.365, 5.183, 0.0], [0.0, 0.0, 43.2]], "symbols": "Ga N Ga N Ga N Ga N Ga N Ga N Ga N Ga N Ga N Ga N Ga N Ga N Ga N Ga N Ga N Ga N Ga N Ga N Ga N Ga N Ga N Ga N Ga N Ga N Ga N Ga N Ga N Ga N Ga N Ga N Ga N Ga N Ga N Ga N Ga N Ga N Ga N Ga N Ga N Ga N Ga N Ga N Ga N Ga N Ga N Ga N Ga N Ga N Ga N Ga N Ga N Ga N Ga N Ga N Ga N Ga N Si Si Hf Si Hf Hf Hf Hf Si Hf Si Si Hf Si Hf Hf Hf Hf Si Hf Si Si Hf Si Hf Hf Hf Hf Si Hf Si Si Hf Si Hf Hf Hf Hf Si Hf", "substrate_atoms": 112, "positions_from_the_learned_potential_A": [[-0.0, 10.2, 7.07], [0.0, 8.41, 6.81], [-1.59, 7.79, 7.61], [-1.59, 5.84, 7.69], [4.77, 5.16, 9.59], [-1.59, 8.41, 9.53], [3.18, 2.61, 10.44], [-3.18, 5.83, 10.45], [-0.0, 10.37, 12.29], [-0.0, 8.41, 12.29], [-1.59, 7.77, 13.21], [-1.59, 5.82, 13.21], [4.77, 5.18, 15.04], [-1.59, 8.41, 15.04], [-3.18, 7.77, 15.96], [-3.18, 5.82, 15.96], [-0.0, 10.37, 17.8], [-0.0, 8.41, 17.8], [-1.59, 7.77, 18.72], [-1.59, 5.82, 18.72], [4.78, 5.17, 20.53], [-1.58, 8.41, 20.58], [3.21, 2.62, 21.52], [-3.17, 5.85, 21.49], [6.27, 5.12, 23.37], [0.07, 8.36, 23.33], [-1.13, 7.58, 24.64], [-1.55, 5.67, 24.27], [3.18, 5.01, 7.07], [3.18, 3.22, 6.81], [1.59, 2.61, 7.61], [-4.77, 5.84, 7.69], [1.59, 5.16, 9.59], [1.59, 3.22, 9.53], [0.0, 2.61, 10.44], [-0.0, 0.65, 10.45], [3.18, 5.18, 12.29], [3.18, 3.23, 12.29], [1.59, 2.59, 13.21], [-4.77, 5.82, 13.21], [1.59, 5.18, 15.04], [1.59, 3.23, 15.04], [0.0, 2.59, 15.96], [0.0, 0.64, 15.96], [3.18, 5.18, 17.8], [3.18, 3.23, 17.8], [1.59, 2.59, 18.72], [-4.77, 5.82, 18.72], [1.58, 5.17, 20.53], [1.62, 3.22, 20.56], [-0.02, 2.55, 21.34], [-0.02, 0.61, 21.51], [3.18, 5.31, 23.25], [3.15, 3.31, 23.43], [1.46, 2.47, 23.96], [-4.8, 5.74, 24.18], [-3.18, 5.01, 7.07], [-3.18, 3.22, 6.81], [1.59, 7.79, 7.61], [1.59, 5.84, 7.69], [-4.77, 5.16, 9.59], [1.59, 8.41, 9.53], [0.0, 7.79, 10.44], [-0.0, 5.83, 10.45], [-3.18, 5.18, 12.29], [-3.18, 3.23, 12.29], [1.59, 7.77, 13.21], [1.59, 5.82, 13.21], [-4.77, 5.18, 15.04], [1.59, 8.41, 15.04], [0.0, 7.77, 15.96], [0.0, 5.82, 15.96], [-3.18, 5.18, 17.8], [-3.18, 3.23, 17.8], [1.59, 7.77, 18.72], [1.59, 5.82, 18.72], [-4.78, 5.19, 20.56], [1.58, 8.43, 20.55], [0.02, 7.77, 21.49], [0.02, 5.82, 21.49], [-3.16, 5.19, 23.29], [-3.18, 3.24, 23.28], [1.67, 7.85, 24.33], [1.62, 5.81, 24.33], [-0.0, 5.01, 7.07], [0.0, 3.22, 6.81], [-1.59, 2.61, 7.61], [4.77, 5.84, 7.69], [-1.59, 5.16, 9.59], [-1.59, 3.22, 9.53], [-3.18, 2.61, 10.44], [3.18, 5.83, 10.45], [-0.0, 5.18, 12.29], [-0.0, 3.23, 12.29], [-1.59, 2.59, 13.21], [4.77, 5.82, 13.21], [-1.59, 5.18, 15.04], [-1.59, 3.23, 15.04], [3.18, 7.77, 15.96], [3.18, 5.82, 15.96], [-0.0, 5.18, 17.8], [-0.0, 3.23, 17.8], [-1.59, 2.59, 18.72], [4.77, 5.82, 18.72], [-1.59, 5.2, 20.55], [-1.62, 3.25, 20.53], [-3.2, 2.61, 21.43], [3.18, 5.84, 21.44], [0.05, 5.15, 23.3], [-0.04, 3.22, 23.11], [-1.56, 2.72, 24.16], [4.71, 5.86, 24.37], [3.38, 7.33, 36.39], [-2.97, 4.51, 36.39], [-0.55, 3.32, 35.93], [2.2, 3.33, 35.84], [-5.08, 5.94, 35.09], [1.28, 5.9, 35.09], [4.34, 5.16, 35.06], [-2.02, 6.69, 35.06], [0.11, 8.51, 34.53], [-3.43, 3.33, 33.97], [-0.83, 1.99, 33.61], [-0.84, 4.67, 33.61], [1.68, 3.33, 33.16], [-1.87, 8.51, 32.95], [-2.92, 5.93, 32.19], [3.45, 5.91, 32.19], [-6.08, 5.08, 32.21], [0.28, 6.76, 32.21], [-3.94, 3.33, 31.41], [-1.14, 3.34, 31.18], [1.4, 1.97, 30.78], [1.39, 4.68, 30.78], [3.91, 3.29, 30.32], [0.34, 8.51, 29.99], [-0.7, 5.94, 29.27], [-0.69, 0.71, 29.37], [-3.87, 5.08, 29.25], [2.49, 6.8, 29.29], [-1.69, 3.3, 28.56], [1.12, 3.33, 28.48], [-2.8, 7.19, 27.8], [3.6, 4.69, 28.0], [-0.31, 8.49, 27.35], [-3.82, 3.27, 26.89], [1.38, 5.89, 26.47], [-4.81, 5.95, 26.29], [-1.66, 5.08, 26.34], [-1.6, 1.37, 26.5], [0.39, 3.27, 26.04], [3.17, 3.72, 25.61]], "relaxed_positions_A": [[-0.0, 10.2, 7.07], [0.0, 8.41, 6.81], [-1.59, 7.79, 7.61], [-1.59, 5.84, 7.69], [4.77, 5.16, 9.59], [-1.59, 8.41, 9.53], [3.18, 2.61, 10.44], [-3.18, 5.83, 10.45], [0.0, 10.37, 12.29], [0.0, 8.41, 12.29], [-1.59, 7.77, 13.21], [-1.59, 5.82, 13.21], [4.77, 5.18, 15.04], [-1.59, 8.41, 15.04], [-3.18, 7.77, 15.96], [-3.18, 5.82, 15.96], [0.0, 10.37, 17.8], [0.0, 8.41, 17.8], [-1.59, 7.77, 18.72], [-1.59, 5.82, 18.72], [4.78, 5.17, 20.55], [-1.59, 8.41, 20.58], [3.21, 2.62, 21.54], [-3.18, 5.85, 21.48], [6.28, 5.12, 23.38], [0.06, 8.37, 23.34], [-0.98, 7.52, 24.78], [-1.55, 5.68, 24.28], [3.18, 5.01, 7.07], [3.18, 3.22, 6.81], [1.59, 2.61, 7.61], [-4.77, 5.84, 7.69], [1.59, 5.16, 9.59], [1.59, 3.22, 9.53], [0.0, 2.61, 10.44], [-0.0, 0.65, 10.45], [3.18, 5.18, 12.29], [3.18, 3.23, 12.29], [1.59, 2.59, 13.21], [-4.77, 5.82, 13.21], [1.59, 5.18, 15.04], [1.59, 3.23, 15.04], [0.0, 2.59, 15.96], [0.0, 0.64, 15.96], [3.18, 5.18, 17.8], [3.18, 3.23, 17.8], [1.59, 2.59, 18.72], [-4.77, 5.82, 18.72], [1.58, 5.18, 20.55], [1.61, 3.23, 20.55], [-0.03, 2.56, 21.35], [-0.02, 0.61, 21.5], [3.18, 5.3, 23.28], [3.12, 3.31, 23.4], [1.44, 2.48, 23.96], [-4.79, 5.75, 24.17], [-3.18, 5.01, 7.07], [-3.18, 3.22, 6.81], [1.59, 7.79, 7.61], [1.59, 5.84, 7.69], [-4.77, 5.16, 9.59], [1.59, 8.41, 9.53], [0.0, 7.79, 10.44], [-0.0, 5.83, 10.45], [-3.18, 5.18, 12.29], [-3.18, 3.23, 12.29], [1.59, 7.77, 13.21], [1.59, 5.82, 13.21], [-4.77, 5.18, 15.04], [1.59, 8.41, 15.04], [0.0, 7.77, 15.96], [0.0, 5.82, 15.96], [-3.18, 5.18, 17.8], [-3.18, 3.23, 17.8], [1.59, 7.77, 18.72], [1.59, 5.82, 18.72], [-4.78, 5.19, 20.57], [1.58, 8.42, 20.55], [0.01, 7.78, 21.51], [0.01, 5.83, 21.47], [-3.16, 5.21, 23.31], [-3.18, 3.26, 23.27], [1.68, 7.9, 24.35], [1.62, 5.87, 24.29], [-0.0, 5.01, 7.07], [0.0, 3.22, 6.81], [-1.59, 2.61, 7.61], [4.77, 5.84, 7.69], [-1.59, 5.16, 9.59], [-1.59, 3.22, 9.53], [-3.18, 2.61, 10.44], [3.18, 5.83, 10.45], [0.0, 5.18, 12.29], [0.0, 3.23, 12.29], [-1.59, 2.59, 13.21], [4.77, 5.82, 13.21], [-1.59, 5.18, 15.04], [-1.59, 3.23, 15.04], [3.18, 7.77, 15.96], [3.18, 5.82, 15.96], [0.0, 5.18, 17.8], [0.0, 3.23, 17.8], [-1.59, 2.59, 18.72], [4.77, 5.82, 18.72], [-1.59, 5.2, 20.56], [-1.62, 3.25, 20.51], [-3.2, 2.61, 21.45], [3.18, 5.84, 21.45], [0.05, 5.18, 23.31], [-0.06, 3.25, 23.1], [-1.57, 2.75, 24.18], [4.72, 5.86, 24.34], [3.45, 7.28, 36.38], [-2.9, 4.47, 36.38], [-0.48, 3.27, 35.91], [2.28, 3.28, 35.83], [-5.0, 5.89, 35.08], [1.36, 5.86, 35.08], [4.42, 5.11, 35.05], [-1.95, 6.64, 35.05], [0.19, 8.46, 34.52], [-3.36, 3.28, 33.96], [-0.76, 1.94, 33.6], [-0.76, 4.62, 33.6], [1.75, 3.28, 33.15], [-1.79, 8.47, 32.94], [-2.85, 5.88, 32.18], [3.52, 5.86, 32.18], [-6.01, 5.03, 32.2], [0.36, 6.71, 32.2], [-3.86, 3.28, 31.4], [-1.07, 3.29, 31.17], [1.44, 1.94, 30.77], [1.44, 4.62, 30.77], [3.95, 3.25, 30.32], [0.36, 8.46, 30.02], [-0.68, 5.9, 29.3], [-0.67, 0.65, 29.36], [-3.85, 5.04, 29.25], [2.5, 6.75, 29.28], [-1.69, 3.27, 28.56], [1.12, 3.28, 28.49], [-2.76, 7.14, 27.81], [3.6, 4.64, 27.98], [-0.25, 8.45, 27.38], [-3.77, 3.25, 26.91], [1.43, 5.85, 26.43], [-4.81, 5.91, 26.29], [-1.61, 5.04, 26.33], [-1.59, 1.32, 26.46], [0.44, 3.23, 26.04], [3.17, 3.62, 25.61]], "largest_force_eV_per_A": 0.054}, "run_times": ["structure search with the learned potential PET-MAD and D3 (152 atoms): 478 s on 16 vCPUs (AMD EPYC).", "r²SCAN+rVV10 potentials and edges of a bulk crystal in our DFT code (4 atoms): 6 s on 16 vCPUs (Intel Xeon).", "HSE06 band edges of a bulk crystal in our DFT code (4 atoms): 9 s on 16 vCPUs (Intel Xeon).", "r²SCAN+rVV10 relaxation of a slab in our DFT code, 7 runs (40 to 152 atoms): 52 to 533 s each on 16 vCPUs (AMD EPYC, Intel Xeon).", "r²SCAN+rVV10 single point of a slab in our DFT code, 7 runs (40 to 152 atoms): 37 to 372 s each on 16 vCPUs (AMD EPYC, Intel Xeon)."]}